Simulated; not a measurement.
{"series": "The slip by 1/6[1 1 -2] on (1 1 1) in fcc Cu, by normal strain", "what_changes": "the normal strain", "about": "These values are gathered from the members' own records, and the series may have further members that aren't given here. A pair of members is compared in the methods that have both. The methods disagree on it if two put it in opposite orders, each by more than any stated margin, and it's otherwise too close to tell if one is within that margin. Signs are counted likewise. A percentage is null where the mean size is within the margin. Agreement between methods doesn't show that they're right.", "quantities": [{"quantity": "the highest energy on the straight path, in mJ/m²", "methods_and_checks": [{"for": ["−3% of normal strain", "+3% of normal strain"], "about": "r²SCAN relaxed a member in our DFT code, with plane waves and PAW, and any other functional is a single point on that structure, scaled to its own volume but for HSE06 and TASK. The strain lies along the normal, with the plane's lattice held. Every functional's energy is at r²SCAN's constant normal stress, and counts the work done against that, which is most of the strain's effect, so their agreement on it says little. The energy of slip hasn't been checked against measurements. The effect of strain or of carriers hasn't been checked against measurements."}, {"for": ["none"], "about": "r²SCAN relaxed a member in our DFT code, with plane waves and PAW, and any other functional is a single point on that structure, scaled to its own volume but for HSE06 and TASK. The energy of slip hasn't been checked against measurements."}], "members": [{"member": "−3% of normal strain", "r2SCAN": 242.0, "PBEsol": 248.0, "RPBE": 210.0, "LDA": 259.0}, {"member": "none", "r2SCAN": 187.0, "PBEsol": 191.0, "RPBE": 153.0, "LDA": 202.0}, {"member": "+3% of normal strain", "r2SCAN": 146.0, "PBEsol": 149.0, "RPBE": 108.0, "LDA": 161.0, "r2SCAN in VASP": 147.0}], "agreement": {"margin": 5.0, "all methods": {"on_each_member's_sign": {"agree": 3, "disagree": 0}, "on_each_pair's_order": {"agree": 3, "disagree": 0}}, "PBEsol against r2SCAN": {"on_each_member's_sign": {"agree": 3, "disagree": 0}, "on_each_pair's_order": {"agree": 3, "disagree": 0}, "mean_difference": 4.33, "mean_absolute_difference_as_percent_of_the_mean_size": 2.3, "mean_absolute_difference_in_changes_between_members_as_percent_of_their_mean_size": 3.1}, "RPBE against r2SCAN": {"on_each_member's_sign": {"agree": 3, "disagree": 0}, "on_each_pair's_order": {"agree": 3, "disagree": 0}, "mean_difference": -34.7, "mean_absolute_difference_as_percent_of_the_mean_size": 18.1, "mean_absolute_difference_in_changes_between_members_as_percent_of_their_mean_size": 6.2}, "LDA against r2SCAN": {"on_each_member's_sign": {"agree": 3, "disagree": 0}, "on_each_pair's_order": {"agree": 3, "disagree": 0}, "mean_difference": 15.7, "mean_absolute_difference_as_percent_of_the_mean_size": 8.2, "mean_absolute_difference_in_changes_between_members_as_percent_of_their_mean_size": 2.1}}}]}